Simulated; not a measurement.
{"material": "Fm-3m MgO(100) on Pbam PbZrO₃(001)", "family": "junctions of semiconductors and insulators", "design": {"substrate": "PbZrO3", "film": "MgO", "fit": 1}, "method": "One abrupt interface between two stoichiometric slabs in vacuum, at 0 K, with the film strained to the substrate. Indices are on the axes of each space group's standard setting. Each crystal was relaxed beforehand in r²SCAN+rVV10 in VASP. The learned potential PET-MAD ranked its faces and endings, and with D3 chose the arrangement, and but for magnetic metals and some other magnets set the film's thinning and inner displacements and each slab's far face, which DFT holds as they are. r²SCAN+rVV10 in our DFT code (PAW, 480 eV, dipole correction) relaxed up to 6 Å on each side of the interface, and the same atoms of each slab alone, for up to three pairs of endings. The values are those of the pair with the highest work of separation less the cost of its two cuts, which is the potential's less what the bare slabs gain in DFT. Band edges are those of the unstrained bulk crystals in HSE06, plus any spin–orbit shift from r²SCAN in VASP, lined up by the atoms' potentials in each slab's middle, and followed to the interface along any field there.", "check_against_measurements": {"summary": "The valence offsets were compared with published measurements on 103 pairs, whatever face was measured, and the conduction offsets on 40, many of them derived from measured gaps. They were 0.91 and 0.93 eV off (root mean square). Half of the valence offsets were within 0.38 eV, but 19 missed by over 1 eV, and the worst by 3.9 eV. Sorted afterwards, those with a face that is said to be made neutral by a partly filled plane, or with a warning of a field, did no better than predicting no change, and those with a gap of over 6 eV were about 1.2 eV off. The work and the dipole are unchecked. About a fifth of the library was added after this comparison: most of its magnets, ordered alloys and semimetals, every crystal of over 24 atoms, and those with Pr, Nd or a noble gas.", "properties": {"valence offset": {"bar": "missed, with a mean error in a change of 0.92 eV, against a bar of 0.35 and 1.76 for predicting no change", "least_change_taken_as_resolved": "0.95 eV"}, "conduction offset": {"bar": "missed, with a mean error in a change of 0.70 eV, against a bar of 0.35 and 1.42 for predicting no change", "least_change_taken_as_resolved": "0.95 eV"}}}, "known_limit": "Our DFT code often warns that a k-mesh, which is shifted off Γ, lacks the crystal's symmetry. For 107 bulk crystals with that warning, the HSE06 gaps were within 0.1 eV of VASP's. Its effect on the slabs is untested.", "warnings": ["Only those faces of PbZrO₃ that have small cells were tried, so it may have one of lower energy.", "Nothing tests how far the two crystals would react in time, or whether this interface could be grown. Other faces, endings or oxygen contents can give very different values."], "substrate": {"formula": "PbZrO3", "space_group": "Pbam", "lattice_lengths_A": [5.88, 11.804, 8.193], "face": "(001)", "cells_in_the_ending": 1, "outer_planes_before_relaxing": "Zr₄O₄, O₄ at 0.5 Å, Pb₄O₄ at 2.3 Å", "on_the_relaxed_bare_face": "each element's outermost atom lies at a depth of 0.0 Å for O, 0.4 Å for Zr and 2.0 Å for Pb", "hse06_gap_eV": 3.53, "r2scan_rvv10_gap_without_spin_orbit_coupling_eV": 3.12, "spin_orbit_coupling_included": true, "bare_ionisation_energy_eV": 5.76, "bare_electron_affinity_eV": 2.23}, "film": {"formula": "MgO", "space_group": "Fm-3m", "lattice_lengths_A": [4.185, 4.185, 4.185], "face": "(100)", "cells_in_the_ending": 1, "outer_planes_before_relaxing": "MgO, MgO at 2.1 Å", "on_the_relaxed_bare_face": "each element's outermost atom lies at a depth of 0.0 Å for O and 0.0 Å for Mg", "note": "The lattice lengths are the unstrained crystal's, and the bare levels the strained film's.", "hse06_gap_eV": 6.69, "r2scan_rvv10_gap_without_spin_orbit_coupling_eV": 5.78, "spin_orbit_coupling_included": false, "bare_ionisation_energy_eV": 6.28, "bare_electron_affinity_eV": -0.41}, "fit": "8 cells of MgO(100) on 1 of PbZrO₃(001), with [011] along [100], in 69.4 Å² and 264 atoms; the film is strained by −0.3% and −0.6% in the plane and +0.5% along its normal", "values": {"valence_offset_eV": -0.52, "conduction_offset_eV": 2.64, "work_of_separation_J_per_m2": 1.97, "shortest_distance_across_A": 2.09, "interface_dipole_eV": -0.0, "alignment": "straddling (type I), with the lower conduction edge in PbZrO₃ and the higher valence edge in PbZrO₃"}, "standard_errors": {"work_of_separation_J_per_m2": 0.01, "valence_offset_eV": 0.05, "conduction_offset_eV": 0.05, "interface_dipole_eV": 0.08}, "definitions": {"valence_offset_eV": "The film's valence edge less the substrate's.", "conduction_offset_eV": "The film's conduction edge less the substrate's.", "work_of_separation_J_per_m2": "The energy to part the interface into two relaxed slabs, with the film still strained.", "shortest_distance_across_A": "The shortest distance between an atom of the substrate and one of the film.", "interface_dipole_eV": "How far joining raises the film's levels against the substrate's, from where a common vacuum level puts them.", "standard_errors": "Rough allowances for tied endings, a field in a slab, charge in r²SCAN's bands or a semimetal's gap on the k-mesh. They aren't statistical, and leave out the method's own error."}, "search": ["the learned potential PET-MAD, with D3's dispersion, relaxed 30 placings of 3 pairs of endings, and has a work of separation of 2.15 J/m² for this one", "PbZrO₃ ends, before relaxing and in one cell of its face, in Zr₄O₄, O₄ at 0.5 Å, Pb₄O₄ at 2.3 Å", "MgO ends, before relaxing and in one cell of its face, in MgO, MgO at 2.1 Å"], "other_endings": ["in the same DFT with PbZrO₃ ending in O₄, Zr₄O₄ at 0.5 Å, Pb₄O₄ at 2.4 Å, which ranks 0.01 J/m² behind: valence offset −0.62 eV, conduction offset +2.54 eV, dipole −0.15 eV and work of separation 1.96 J/m², with a bare ionisation energy of 5.81 eV for PbZrO₃ and Mg–O nearest across (its joined cell's furthest atom, of O, moved 0.26 Å)", "in the same DFT with PbZrO₃ ending in Pb₄O₄, Zr₄O₄ at 1.9 Å, O₄ at 2.3 Å, which ranks 1.44 J/m² behind: valence offset +0.23 eV, conduction offset +3.39 eV, dipole +1.14 eV and work of separation 0.54 J/m², with a bare ionisation energy of 5.37 eV for PbZrO₃ and Mg–O nearest across (its joined cell's furthest atom, of O, moved 0.36 Å)", "another pair of endings ties with the first, in this ranking or in the potential's alone, so its values could have come first"], "bonding": "shortest distance across 2.09 Å (Mg–O, the film's atom first); contacts within 1.17 times their covalent radii and 0.7 Å of both atoms' shortest: Mg–O 11.5 per nm² at 2.09–2.29 Å, O–Zr 5.8 per nm² at 2.18–2.25 Å", "structure": {"cell_A": [[5.88, 0.0, 0.0], [0.0, 11.804, 0.0], [0.0, 0.0, 56.0]], "symbols": "Pb Pb Pb Pb O O O O O O O O Zr Zr Zr Zr O O O O Pb Pb Pb Pb O O O O O O O O Zr Zr Zr Zr O O O O Pb Pb Pb Pb O O O O O O O O Zr Zr Zr Zr O O O O Pb Pb Pb Pb O O O O O O O O Zr Zr Zr Zr O O O O Pb Pb Pb Pb O O O O O O O O Zr Zr Zr Zr O O O O Pb Pb Pb Pb O O O O O O O O Zr Zr Zr Zr O O O O Mg O Mg O Mg O Mg O Mg O Mg O Mg O Mg O Mg O Mg O Mg O Mg O Mg O Mg O Mg O Mg O Mg O Mg O Mg O Mg O Mg O Mg O Mg O Mg O Mg O Mg O Mg O Mg O Mg O Mg O Mg O Mg O Mg O Mg O Mg O Mg O Mg O Mg O Mg O Mg O Mg O Mg O Mg O Mg O Mg O Mg O Mg O Mg O Mg O Mg O Mg O Mg O Mg O Mg O Mg O Mg O Mg O Mg O Mg O Mg O Mg O Mg O Mg O Mg O Mg O Mg O Mg O Mg O Mg O Mg O Mg O Mg O", "substrate_atoms": 120, "positions_from_the_learned_potential_A": [[1.12, 1.36, 7.12], [4.75, 10.45, 7.14], [4.07, 4.54, 7.13], [1.8, 7.26, 7.14], [1.06, 10.87, 7.26], [4.81, 0.95, 7.26], [4.0, 6.84, 7.26], [1.88, 4.95, 7.26], [0.33, 2.7, 8.94], [5.56, 9.1, 8.94], [2.61, 8.61, 8.94], [3.27, 3.2, 8.94], [1.44, 4.42, 9.23], [4.43, 7.38, 9.22], [1.5, 10.32, 9.23], [4.38, 1.48, 9.23], [5.88, 5.9, 9.29], [2.94, 11.8, 9.3], [5.88, 11.8, 9.77], [2.94, 5.9, 9.76], [1.17, 1.44, 11.3], [4.7, 10.37, 11.3], [4.11, 4.47, 11.3], [1.76, 7.35, 11.3], [1.34, 9.96, 11.29], [4.55, 1.85, 11.29], [4.27, 7.75, 11.29], [1.61, 4.05, 11.29], [0.0, 0.0, 12.95], [2.94, 5.9, 12.95], [0.0, 5.9, 13.16], [2.94, 0.0, 13.16], [4.46, 7.37, 13.34], [1.42, 4.43, 13.34], [4.36, 1.47, 13.34], [1.52, 10.34, 13.34], [5.7, 8.99, 13.6], [0.18, 2.82, 13.6], [3.12, 3.09, 13.6], [2.76, 8.72, 13.6], [1.23, 1.52, 15.39], [4.65, 10.28, 15.39], [4.17, 4.38, 15.39], [1.71, 7.42, 15.39], [1.18, 10.69, 15.39], [4.7, 1.11, 15.39], [4.12, 7.01, 15.39], [1.76, 4.79, 15.39], [0.18, 2.82, 17.18], [5.7, 8.99, 17.18], [2.76, 8.72, 17.18], [3.12, 3.09, 17.18], [1.42, 4.43, 17.44], [4.46, 7.37, 17.44], [1.52, 10.34, 17.44], [4.36, 1.47, 17.44], [0.0, 5.9, 17.62], [2.94, 0.0, 17.62], [0.0, 0.0, 17.83], [2.94, 5.9, 17.83], [1.19, 1.45, 19.49], [4.69, 10.35, 19.49], [4.13, 4.45, 19.49], [1.75, 7.35, 19.49], [1.32, 9.95, 19.49], [4.56, 1.86, 19.49], [4.26, 7.76, 19.49], [1.62, 4.04, 19.49], [0.0, 0.0, 21.15], [2.94, 5.9, 21.15], [0.0, 5.9, 21.35], [2.94, 0.0, 21.35], [4.46, 7.37, 21.53], [1.42, 4.43, 21.53], [4.36, 1.47, 21.53], [1.52, 10.34, 21.53], [5.7, 8.99, 21.8], [0.18, 2.82, 21.8], [3.12, 3.09, 21.8], [2.76, 8.72, 21.8], [1.23, 1.52, 23.58], [4.65, 10.28, 23.58], [4.17, 4.38, 23.58], [1.71, 7.42, 23.58], [1.18, 10.69, 23.58], [4.7, 1.11, 23.58], [4.12, 7.01, 23.58], [1.76, 4.79, 23.58], [0.11, 2.9, 25.34], [5.59, 9.07, 25.54], [2.65, 8.64, 25.54], [3.04, 2.99, 25.36], [1.48, 4.4, 25.65], [4.47, 7.27, 25.62], [1.54, 10.43, 25.62], [4.42, 1.52, 25.63], [0.15, 6.03, 25.77], [3.12, 11.67, 25.78], [0.07, 0.04, 26.01], [2.97, 5.88, 25.99], [1.19, 1.56, 28.12], [4.65, 10.33, 27.4], [4.38, 4.37, 28.32], [1.73, 7.39, 27.42], [1.36, 10.07, 27.69], [4.53, 1.7, 27.73], [4.27, 7.63, 27.69], [1.4, 4.18, 27.73], [0.02, 0.04, 29.79], [2.96, 5.88, 29.8], [5.78, 5.87, 29.84], [2.85, 0.01, 29.87], [4.41, 7.51, 29.69], [1.44, 4.51, 29.72], [4.3, 1.37, 29.72], [1.46, 10.23, 29.68], [5.84, 8.88, 29.99], [5.86, 2.94, 29.85], [2.95, 2.99, 29.86], [2.89, 8.83, 29.99], [2.91, 5.9, 48.86], [4.38, 4.43, 48.88], [4.38, 4.43, 46.77], [2.91, 5.9, 46.75], [5.85, 2.95, 44.67], [4.38, 4.43, 44.65], [4.38, 4.43, 42.57], [2.91, 2.95, 42.57], [2.91, 5.91, 40.46], [4.38, 4.43, 40.46], [4.38, 4.43, 38.36], [5.85, 5.91, 38.36], [2.91, 5.9, 36.25], [4.38, 4.43, 36.28], [4.38, 4.43, 34.15], [2.91, 5.9, 34.18], [2.92, 5.92, 32.02], [4.38, 4.43, 32.16], [2.91, 2.95, 48.86], [4.38, 1.48, 48.88], [4.38, 1.48, 46.77], [2.91, 2.95, 46.75], [5.85, 0.0, 44.67], [4.38, 1.48, 44.65], [4.38, 1.48, 42.57], [2.91, 0.0, 42.57], [2.91, 2.95, 40.46], [4.38, 1.48, 40.46], [4.38, 1.48, 38.36], [5.85, 2.95, 38.36], [2.91, 2.95, 36.25], [4.38, 1.48, 36.27], [4.38, 1.48, 34.16], [2.91, 2.95, 34.17], [2.91, 2.96, 32.02], [4.38, 1.47, 31.93], [2.91, 0.0, 48.86], [4.38, 10.33, 48.88], [4.38, 10.33, 46.77], [2.91, 0.0, 46.75], [5.85, 8.86, 44.67], [4.38, 10.33, 44.65], [4.38, 10.33, 42.57], [2.91, 8.86, 42.57], [2.91, 0.0, 40.46], [4.38, 10.33, 40.46], [4.38, 10.33, 38.36], [5.85, 0.0, 38.36], [2.91, 0.01, 36.25], [4.38, 10.33, 36.28], [4.38, 10.34, 34.16], [2.91, 0.01, 34.18], [2.89, 11.79, 32.04], [4.38, 10.35, 32.18], [2.91, 8.86, 48.86], [4.38, 7.38, 48.88], [4.38, 7.38, 46.77], [2.91, 8.86, 46.75], [5.85, 5.9, 44.67], [4.38, 7.38, 44.65], [4.38, 7.38, 42.57], [2.91, 5.91, 42.57], [2.91, 8.86, 40.46], [4.38, 7.38, 40.46], [4.38, 7.38, 38.36], [5.85, 8.86, 38.36], [2.91, 8.86, 36.25], [4.38, 7.38, 36.28], [4.38, 7.38, 34.17], [2.91, 8.86, 34.19], [2.91, 8.85, 32.05], [4.38, 7.38, 31.98], [5.85, 5.9, 48.86], [1.44, 4.43, 48.88], [1.44, 4.43, 46.77], [5.85, 5.9, 46.75], [2.91, 2.95, 44.67], [1.44, 4.43, 44.65], [1.44, 4.43, 42.57], [5.85, 2.95, 42.57], [5.85, 5.91, 40.46], [1.44, 4.43, 40.46], [1.44, 4.43, 38.36], [2.91, 5.91, 38.36], [5.85, 5.9, 36.25], [1.44, 4.43, 36.27], [1.44, 4.43, 34.16], [5.85, 5.9, 34.18], [5.84, 5.92, 32.03], [1.44, 4.44, 31.94], [5.85, 2.95, 48.86], [1.44, 1.48, 48.88], [1.44, 1.48, 46.77], [5.85, 2.95, 46.75], [2.91, 0.0, 44.67], [1.44, 1.48, 44.65], [1.44, 1.48, 42.57], [5.85, 0.0, 42.57], [5.85, 2.95, 40.46], [1.44, 1.48, 40.46], [1.44, 1.48, 38.36], [2.91, 2.95, 38.36], [5.85, 2.95, 36.25], [1.44, 1.48, 36.28], [1.44, 1.48, 34.15], [5.85, 2.95, 34.17], [5.85, 2.95, 32.0], [1.44, 1.49, 32.16], [5.85, 0.0, 48.86], [1.44, 10.33, 48.88], [1.44, 10.33, 46.77], [5.85, 0.0, 46.75], [2.91, 8.86, 44.67], [1.44, 10.33, 44.65], [1.44, 10.33, 42.57], [5.85, 8.86, 42.57], [5.85, 0.0, 40.46], [1.44, 10.33, 40.46], [1.44, 10.33, 38.36], [2.91, 0.0, 38.36], [5.85, 0.01, 36.25], [1.44, 10.33, 36.28], [1.44, 10.33, 34.17], [5.85, 0.01, 34.18], [5.86, 11.8, 32.01], [1.44, 10.34, 31.98], [5.85, 8.86, 48.86], [1.44, 7.38, 48.88], [1.44, 7.38, 46.77], [5.85, 8.86, 46.75], [2.91, 5.9, 44.67], [1.44, 7.38, 44.65], [1.44, 7.38, 42.57], [5.85, 5.91, 42.57], [5.85, 8.86, 40.46], [1.44, 7.38, 40.46], [1.44, 7.38, 38.36], [2.91, 8.86, 38.36], [5.85, 8.86, 36.25], [1.44, 7.38, 36.28], [1.44, 7.37, 34.16], [5.85, 8.86, 34.19], [5.85, 8.86, 32.06], [1.44, 7.36, 32.18]], "relaxed_positions_A": [[1.12, 1.36, 7.12], [4.75, 10.45, 7.14], [4.07, 4.54, 7.13], [1.8, 7.26, 7.14], [1.06, 10.87, 7.26], [4.81, 0.95, 7.26], [4.0, 6.84, 7.26], [1.88, 4.95, 7.26], [0.33, 2.7, 8.94], [5.56, 9.1, 8.94], [2.61, 8.61, 8.94], [3.27, 3.2, 8.94], [1.44, 4.42, 9.23], [4.43, 7.38, 9.22], [1.5, 10.32, 9.23], [4.38, 1.48, 9.23], [5.88, 5.9, 9.29], [2.94, 11.8, 9.3], [5.88, 11.8, 9.77], [2.94, 5.9, 9.76], [1.17, 1.44, 11.3], [4.7, 10.37, 11.3], [4.11, 4.47, 11.3], [1.76, 7.35, 11.3], [1.34, 9.96, 11.29], [4.55, 1.85, 11.29], [4.27, 7.75, 11.29], [1.61, 4.05, 11.29], [0.0, 0.0, 12.95], [2.94, 5.9, 12.95], [0.0, 5.9, 13.16], [2.94, 0.0, 13.16], [4.46, 7.37, 13.34], [1.42, 4.43, 13.34], [4.36, 1.47, 13.34], [1.52, 10.34, 13.34], [5.7, 8.99, 13.6], [0.18, 2.82, 13.6], [3.12, 3.09, 13.6], [2.76, 8.72, 13.6], [1.23, 1.52, 15.39], [4.65, 10.28, 15.39], [4.17, 4.38, 15.39], [1.71, 7.42, 15.39], [1.18, 10.69, 15.39], [4.7, 1.11, 15.39], [4.12, 7.01, 15.39], [1.76, 4.79, 15.39], [0.18, 2.82, 17.18], [5.7, 8.99, 17.18], [2.76, 8.72, 17.18], [3.12, 3.09, 17.18], [1.42, 4.43, 17.44], [4.46, 7.37, 17.44], [1.52, 10.34, 17.44], [4.36, 1.47, 17.44], [0.0, 5.9, 17.62], [2.94, 0.0, 17.62], [0.0, 0.0, 17.83], [2.94, 5.9, 17.83], [1.19, 1.45, 19.49], [4.69, 10.35, 19.49], [4.13, 4.45, 19.49], [1.75, 7.35, 19.49], [1.32, 9.95, 19.49], [4.56, 1.86, 19.49], [4.26, 7.76, 19.49], [1.62, 4.04, 19.49], [0.0, 0.0, 21.15], [2.94, 5.9, 21.15], [0.0, 5.9, 21.35], [2.94, 0.0, 21.35], [4.46, 7.37, 21.53], [1.42, 4.43, 21.53], [4.36, 1.47, 21.53], [1.52, 10.34, 21.53], [5.7, 8.99, 21.8], [0.18, 2.82, 21.8], [3.12, 3.09, 21.8], [2.76, 8.72, 21.8], [1.23, 1.52, 23.58], [4.65, 10.28, 23.58], [4.17, 4.38, 23.58], [1.71, 7.42, 23.58], [1.18, 10.69, 23.58], [4.7, 1.11, 23.58], [4.12, 7.01, 23.58], [1.76, 4.79, 23.58], [0.11, 2.9, 25.31], [5.58, 9.08, 25.5], [2.64, 8.63, 25.5], [3.04, 2.99, 25.33], [1.49, 4.4, 25.66], [4.48, 7.27, 25.63], [1.54, 10.43, 25.63], [4.43, 1.52, 25.65], [0.18, 6.05, 25.75], [3.13, 11.66, 25.76], [0.08, 0.05, 25.99], [3.0, 5.87, 25.98], [1.27, 1.58, 28.19], [4.68, 10.32, 27.43], [4.37, 4.34, 28.28], [1.75, 7.39, 27.44], [1.34, 10.04, 27.68], [4.5, 1.72, 27.72], [4.27, 7.67, 27.68], [1.41, 4.18, 27.72], [0.02, 0.04, 29.75], [2.96, 5.89, 29.76], [5.78, 5.87, 29.81], [2.84, 0.02, 29.83], [4.42, 7.5, 29.7], [1.44, 4.53, 29.73], [4.32, 1.37, 29.73], [1.48, 10.22, 29.7], [5.84, 8.88, 29.97], [5.87, 2.94, 29.84], [2.94, 2.98, 29.83], [2.9, 8.83, 29.97], [2.91, 5.9, 48.89], [4.38, 4.43, 48.91], [4.38, 4.43, 46.8], [2.91, 5.9, 46.78], [5.85, 2.95, 44.7], [4.38, 4.43, 44.68], [4.38, 4.43, 42.6], [2.91, 2.95, 42.6], [2.91, 5.91, 40.49], [4.38, 4.43, 40.49], [4.38, 4.43, 38.39], [5.85, 5.91, 38.39], [2.91, 5.9, 36.28], [4.38, 4.43, 36.29], [4.38, 4.43, 34.16], [2.91, 5.9, 34.17], [2.92, 5.92, 32.04], [4.38, 4.43, 32.15], [2.91, 2.95, 48.89], [4.38, 1.48, 48.91], [4.38, 1.48, 46.8], [2.91, 2.95, 46.78], [5.85, 0.0, 44.7], [4.38, 1.48, 44.68], [4.38, 1.48, 42.6], [2.91, 0.0, 42.6], [2.91, 2.95, 40.49], [4.38, 1.48, 40.49], [4.38, 1.48, 38.39], [5.85, 2.95, 38.39], [2.91, 2.95, 36.28], [4.38, 1.48, 36.28], [4.38, 1.48, 34.19], [2.91, 2.95, 34.16], [2.91, 2.96, 32.02], [4.38, 1.46, 31.9], [2.91, 0.0, 48.89], [4.38, 10.33, 48.91], [4.38, 10.33, 46.8], [2.91, 0.0, 46.78], [5.85, 8.86, 44.7], [4.38, 10.33, 44.68], [4.38, 10.33, 42.6], [2.91, 8.86, 42.6], [2.91, 0.0, 40.49], [4.38, 10.33, 40.49], [4.38, 10.33, 38.39], [5.85, 0.0, 38.39], [2.91, 0.0, 36.28], [4.38, 10.33, 36.29], [4.38, 10.34, 34.17], [2.91, 0.01, 34.18], [2.89, 11.79, 32.05], [4.38, 10.35, 32.17], [2.91, 8.86, 48.89], [4.38, 7.38, 48.91], [4.38, 7.38, 46.8], [2.91, 8.86, 46.78], [5.85, 5.9, 44.7], [4.38, 7.38, 44.68], [4.38, 7.38, 42.6], [2.91, 5.91, 42.6], [2.91, 8.86, 40.49], [4.38, 7.38, 40.49], [4.38, 7.38, 38.39], [5.85, 8.86, 38.39], [2.91, 8.86, 36.28], [4.38, 7.38, 36.28], [4.38, 7.38, 34.2], [2.91, 8.86, 34.18], [2.91, 8.85, 32.06], [4.38, 7.38, 31.95], [5.85, 5.9, 48.89], [1.44, 4.43, 48.91], [1.44, 4.43, 46.8], [5.85, 5.9, 46.78], [2.91, 2.95, 44.7], [1.44, 4.43, 44.68], [1.44, 4.43, 42.6], [5.85, 2.95, 42.6], [5.85, 5.91, 40.49], [1.44, 4.43, 40.49], [1.44, 4.43, 38.39], [2.91, 5.91, 38.39], [5.85, 5.9, 36.28], [1.44, 4.43, 36.28], [1.44, 4.43, 34.19], [5.85, 5.9, 34.18], [5.84, 5.92, 32.05], [1.44, 4.44, 31.91], [5.85, 2.95, 48.89], [1.44, 1.48, 48.91], [1.44, 1.48, 46.8], [5.85, 2.95, 46.78], [2.91, 0.0, 44.7], [1.44, 1.48, 44.68], [1.44, 1.48, 42.6], [5.85, 0.0, 42.6], [5.85, 2.95, 40.49], [1.44, 1.48, 40.49], [1.44, 1.48, 38.39], [2.91, 2.95, 38.39], [5.85, 2.95, 36.28], [1.44, 1.48, 36.29], [1.44, 1.48, 34.16], [5.85, 2.95, 34.16], [5.85, 2.95, 32.01], [1.44, 1.48, 32.15], [5.85, 0.0, 48.89], [1.44, 10.33, 48.91], [1.44, 10.33, 46.8], [5.85, 0.0, 46.78], [2.91, 8.86, 44.7], [1.44, 10.33, 44.68], [1.44, 10.33, 42.6], [5.85, 8.86, 42.6], [5.85, 0.0, 40.49], [1.44, 10.33, 40.49], [1.44, 10.33, 38.39], [2.91, 0.0, 38.39], [5.85, 0.0, 36.28], [1.44, 10.33, 36.28], [1.44, 10.33, 34.2], [5.85, 0.01, 34.17], [5.86, 11.8, 32.03], [1.44, 10.34, 31.95], [5.85, 8.86, 48.89], [1.44, 7.38, 48.91], [1.44, 7.38, 46.8], [5.85, 8.86, 46.78], [2.91, 5.9, 44.7], [1.44, 7.38, 44.68], [1.44, 7.38, 42.6], [5.85, 5.91, 42.6], [5.85, 8.86, 40.49], [1.44, 7.38, 40.49], [1.44, 7.38, 38.39], [2.91, 8.86, 38.39], [5.85, 8.86, 36.29], [1.44, 7.38, 36.29], [1.44, 7.38, 34.17], [5.85, 8.86, 34.18], [5.85, 8.86, 32.06], [1.44, 7.36, 32.17]], "largest_force_eV_per_A": 0.037}, "run_times": ["structure search with the learned potential PET-MAD and D3 (264 atoms): 709 s on 16 vCPUs (AMD EPYC).", "r²SCAN+rVV10 potentials and edges of a bulk crystal in our DFT code, 2 runs (2 to 40 atoms): 6 to 16 s each on 16 vCPUs (Intel Xeon).", "HSE06 band edges of a bulk crystal in our DFT code (40 atoms): 50 s on 60 vCPUs (AMD EPYC).", "HSE06 band edges of a bulk crystal in our DFT code (2 atoms): 4 s on 16 vCPUs (AMD EPYC).", "r²SCAN+rVV10 relaxation of a slab in our DFT code, 7 runs (120 to 264 atoms): 106 to 1,437 s each on 16 vCPUs (AMD EPYC).", "r²SCAN+rVV10 single point of a slab in our DFT code, 7 runs (120 to 264 atoms): 27 to 438 s each on 16 vCPUs (AMD EPYC)."]}